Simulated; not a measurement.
{"series": "Diffusion of Ga along the Σ5 (310)[001] symmetric tilt boundary of metals", "what_changes": "the host", "about": "These values are gathered from the members' own records, and the series may have further members that aren't given here. A pair of members is compared in the methods that have both. The methods disagree on it if two put it in opposite orders, each by more than any stated margin, and it's otherwise too close to tell if one is within that margin. Signs are counted likewise. A percentage is null where the mean size is within the margin. Agreement between methods doesn't show that they're right.", "quantities": [{"quantity": "activation energy in the easiest direction, in eV", "methods_and_checks": ["r²SCAN forms and saddles in the DFT code, from a learned potential's search, with the other methods as single points on those structures, scaled to their own lattices. They're at 0 K, with one defect in a small periodic cell. Each activation energy counts from the lowest state in its own cell, so a boundary that binds the mover can have a higher one than the crystal and still carry more. H, B, C, N and O were made to travel only as interstitials. This sort missed its lab check, of activation energies in metals. Differences between guests in one metal were off by 0.41 eV, or 148% of their measured size. Differences between metals' self-diffusion were off by 0.50 eV, or 54% of their measured size. Most guests' measurements are of the triple product, which includes segregation, and were compared with the route's top over the guest in the perfect crystal. The median of three of our higher-energy boundaries stood for a polycrystal. Each was taken in its easiest direction, though a real polycrystal needs the harder ones too."], "members": [{"member": "Al (fcc)", "r²SCAN": 0.74, "PBEsol": 0.55, "RPBE": 0.56}, {"member": "Cu (fcc)", "r²SCAN": 0.78, "PBEsol": 0.77, "RPBE": 0.68}, {"member": "Mo (bcc)", "note": "For Ga as an interstitial, or on a site beside an interstitial Mo atom, at the boundary: at its highest point in either direction the two sides have sheared by 0.4 Å, which one defect couldn't do to a wide boundary, so that barrier may depend on the cell's width.", "r²SCAN": 2.64, "PBEsol": 2.42, "RPBE": 2.39}, {"member": "Rh (fcc)", "r²SCAN": 1.39, "PBEsol": 1.47, "RPBE": 1.26}, {"member": "Ir (fcc)", "r²SCAN": 2.17, "PBEsol": 2.21, "RPBE": 1.96}, {"member": "Au (fcc)", "r²SCAN": 0.54, "PBEsol": 0.7, "RPBE": 0.51}], "agreement": {"margin": 0.05, "all methods": {"on_each_member's_sign": {"agree": 6, "disagree": 0}, "on_each_pair's_order": {"agree": 13, "disagree": 1, "too_close_to_tell": 1}}, "PBEsol against r²SCAN": {"on_each_member's_sign": {"agree": 6, "disagree": 0}, "on_each_pair's_order": {"agree": 13, "disagree": 1, "too_close_to_tell": 1}, "mean_difference": -0.0233, "mean_absolute_difference_as_percent_of_the_mean_size": 8.5, "mean_absolute_difference_in_changes_between_members_as_percent_of_their_mean_size": 17.9}, "RPBE against r²SCAN": {"on_each_member's_sign": {"agree": 6, "disagree": 0}, "on_each_pair's_order": {"agree": 13, "disagree": 0, "too_close_to_tell": 2}, "mean_difference": -0.15, "mean_absolute_difference_as_percent_of_the_mean_size": 10.9, "mean_absolute_difference_in_changes_between_members_as_percent_of_their_mean_size": 9.6}}}, {"quantity": "segregation energy of the lowest state, in eV (negative where it's bound)", "methods_and_checks": ["r²SCAN forms and saddles in the DFT code, from a learned potential's search, with the other methods as single points on those structures, scaled to their own lattices. They're at 0 K, with one defect in a small periodic cell. Each activation energy counts from the lowest state in its own cell, so a boundary that binds the mover can have a higher one than the crystal and still carry more. H, B, C, N and O were made to travel only as interstitials. This sort missed its lab check, of activation energies in metals. Differences between guests in one metal were off by 0.41 eV, or 148% of their measured size. Differences between metals' self-diffusion were off by 0.50 eV, or 54% of their measured size. Most guests' measurements are of the triple product, which includes segregation, and were compared with the route's top over the guest in the perfect crystal. The median of three of our higher-energy boundaries stood for a polycrystal. Each was taken in its easiest direction, though a real polycrystal needs the harder ones too."], "members": [{"member": "Al (fcc)", "r²SCAN": -0.25, "PBEsol": -0.17, "RPBE": -0.17}, {"member": "Cu (fcc)", "r²SCAN": -0.19, "PBEsol": -0.21, "RPBE": -0.17}, {"member": "Mo (bcc)", "note": "For Ga as an interstitial, or on a site beside an interstitial Mo atom, at the boundary: at its highest point in either direction the two sides have sheared by 0.4 Å, which one defect couldn't do to a wide boundary, so that barrier may depend on the cell's width.", "r²SCAN": -0.38, "PBEsol": -0.32, "RPBE": -0.33}, {"member": "Rh (fcc)", "r²SCAN": -0.3, "PBEsol": -0.35, "RPBE": -0.28}, {"member": "Ir (fcc)", "r²SCAN": -0.43, "PBEsol": -0.47, "RPBE": -0.4}, {"member": "Au (fcc)", "r²SCAN": -0.56, "PBEsol": -0.56, "RPBE": -0.45}], "agreement": {"margin": 0.05, "all methods": {"on_each_member's_sign": {"agree": 6, "disagree": 0}, "on_each_pair's_order": {"agree": 10, "disagree": 0, "too_close_to_tell": 5}}, "PBEsol against r²SCAN": {"on_each_member's_sign": {"agree": 6, "disagree": 0}, "on_each_pair's_order": {"agree": 11, "disagree": 0, "too_close_to_tell": 4}, "mean_difference": 0.005, "mean_absolute_difference_as_percent_of_the_mean_size": 11.8, "mean_absolute_difference_in_changes_between_members_as_percent_of_their_mean_size": 39.3}, "RPBE against r²SCAN": {"on_each_member's_sign": {"agree": 6, "disagree": 0}, "on_each_pair's_order": {"agree": 10, "disagree": 0, "too_close_to_tell": 5}, "mean_difference": 0.0517, "mean_absolute_difference_as_percent_of_the_mean_size": 14.7, "mean_absolute_difference_in_changes_between_members_as_percent_of_their_mean_size": 26.3}}}, {"quantity": "activation energy in the easiest direction less the perfect crystal's, in eV", "methods_and_checks": ["r²SCAN forms and saddles in the DFT code, from a learned potential's search, with the other methods as single points on those structures, scaled to their own lattices. They're at 0 K, with one defect in a small periodic cell. Each activation energy counts from the lowest state in its own cell, so a boundary that binds the mover can have a higher one than the crystal and still carry more. H, B, C, N and O were made to travel only as interstitials. This sort missed its lab check, of activation energies in metals. Differences between guests in one metal were off by 0.41 eV, or 148% of their measured size. Differences between metals' self-diffusion were off by 0.50 eV, or 54% of their measured size. Most guests' measurements are of the triple product, which includes segregation, and were compared with the route's top over the guest in the perfect crystal. The median of three of our higher-energy boundaries stood for a polycrystal. Each was taken in its easiest direction, though a real polycrystal needs the harder ones too."], "members": [{"member": "Al (fcc)", "r²SCAN": -0.68, "PBEsol": -0.77, "RPBE": -0.61}, {"member": "Cu (fcc)", "r²SCAN": -1.09, "PBEsol": -1.2, "RPBE": -0.94}, {"member": "Mo (bcc)", "note": "For Ga as an interstitial, or on a site beside an interstitial Mo atom, at the boundary: at its highest point in either direction the two sides have sheared by 0.4 Å, which one defect couldn't do to a wide boundary, so that barrier may depend on the cell's width.", "r²SCAN": -1.68, "PBEsol": -1.73, "RPBE": -1.48}, {"member": "Rh (fcc)", "r²SCAN": -1.98, "PBEsol": -2.24, "RPBE": -1.87}, {"member": "Ir (fcc)", "r²SCAN": -1.78, "PBEsol": -2.09, "RPBE": -1.77}, {"member": "Au (fcc)", "r²SCAN": -0.09, "PBEsol": -0.28, "RPBE": -0.03}], "agreement": {"margin": 0.05, "all methods": {"on_each_member's_sign": {"agree": 5, "disagree": 0, "too_close_to_tell": 1}, "on_each_pair's_order": {"agree": 15, "disagree": 0}}, "PBEsol against r²SCAN": {"on_each_member's_sign": {"agree": 6, "disagree": 0}, "on_each_pair's_order": {"agree": 15, "disagree": 0}, "mean_difference": -0.168, "mean_absolute_difference_as_percent_of_the_mean_size": 13.8, "mean_absolute_difference_in_changes_between_members_as_percent_of_their_mean_size": 14.2}, "RPBE against r²SCAN": {"on_each_member's_sign": {"agree": 5, "disagree": 0, "too_close_to_tell": 1}, "on_each_pair's_order": {"agree": 15, "disagree": 0}, "mean_difference": 0.1, "mean_absolute_difference_as_percent_of_the_mean_size": 8.2, "mean_absolute_difference_in_changes_between_members_as_percent_of_their_mean_size": 9.4}}}, {"quantity": "activation energy of that mover's dilute flux in the easiest direction less the perfect crystal's, in eV (with the segregation energy counted)", "methods_and_checks": ["r²SCAN forms and saddles in the DFT code, from a learned potential's search, with the other methods as single points on those structures, scaled to their own lattices. They're at 0 K, with one defect in a small periodic cell. Each activation energy counts from the lowest state in its own cell, so a boundary that binds the mover can have a higher one than the crystal and still carry more. H, B, C, N and O were made to travel only as interstitials. This sort missed its lab check, of activation energies in metals. Differences between guests in one metal were off by 0.41 eV, or 148% of their measured size. Differences between metals' self-diffusion were off by 0.50 eV, or 54% of their measured size. Most guests' measurements are of the triple product, which includes segregation, and were compared with the route's top over the guest in the perfect crystal. The median of three of our higher-energy boundaries stood for a polycrystal. Each was taken in its easiest direction, though a real polycrystal needs the harder ones too."], "members": [{"member": "Al (fcc)", "r²SCAN": -0.93, "PBEsol": -0.94, "RPBE": -0.78}, {"member": "Cu (fcc)", "r²SCAN": -1.28, "PBEsol": -1.41, "RPBE": -1.11}, {"member": "Mo (bcc)", "note": "For Ga as an interstitial, or on a site beside an interstitial Mo atom, at the boundary: at its highest point in either direction the two sides have sheared by 0.4 Å, which one defect couldn't do to a wide boundary, so that barrier may depend on the cell's width.", "r²SCAN": -2.06, "PBEsol": -2.05, "RPBE": -1.81}, {"member": "Rh (fcc)", "r²SCAN": -2.27, "PBEsol": -2.59, "RPBE": -2.15}, {"member": "Ir (fcc)", "r²SCAN": -2.21, "PBEsol": -2.55, "RPBE": -2.17}, {"member": "Au (fcc)", "r²SCAN": -0.65, "PBEsol": -0.84, "RPBE": -0.47}], "agreement": {"margin": 0.05, "all methods": {"on_each_member's_sign": {"agree": 6, "disagree": 0}, "on_each_pair's_order": {"agree": 14, "disagree": 0, "too_close_to_tell": 1}}, "PBEsol against r²SCAN": {"on_each_member's_sign": {"agree": 6, "disagree": 0}, "on_each_pair's_order": {"agree": 14, "disagree": 0, "too_close_to_tell": 1}, "mean_difference": -0.163, "mean_absolute_difference_as_percent_of_the_mean_size": 10.6, "mean_absolute_difference_in_changes_between_members_as_percent_of_their_mean_size": 21.5}, "RPBE against r²SCAN": {"on_each_member's_sign": {"agree": 6, "disagree": 0}, "on_each_pair's_order": {"agree": 14, "disagree": 0, "too_close_to_tell": 1}, "mean_difference": 0.152, "mean_absolute_difference_as_percent_of_the_mean_size": 9.7, "mean_absolute_difference_in_changes_between_members_as_percent_of_their_mean_size": 9.8}}}]}